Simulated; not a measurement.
{"subject": "Diffusion of Mg along the Σ5 (310)[001] symmetric tilt boundary of Al (fcc)", "series": ["Solutes and the host's own atoms diffusing along the Σ5 (310)[001] symmetric tilt boundary of Al (fcc), in which the moving element changes", "Diffusion of Mg along grain boundaries of Al (fcc), in which the boundary changes", "Diffusion of Mg along the Σ5 (310)[001] symmetric tilt boundary of metals, in which the host changes"], "method": "Plane-wave PAW r²SCAN, at a cutoff of 300 eV, with no spin–orbit coupling, zero-point energy, tunnelling or entropy. The periodic cell has 176 sites and one defect, 10.2 Å from its images. Its size is fixed, as are the atoms at its second boundary, 14.3 Å away. The perfect crystal's cell has 108 sites, and meshes that are about as dense. A learned potential proposed the defect's forms and the hops between them, some of several atoms at once, within about 4.5 Å of the boundary. An optimiser of ours then relaxed on r²SCAN's forces the forms that might be lowest, and the forms and saddles of the lowest routes, aiming at 0.03 eV/Å, on 4 k-points and with a Gaussian smearing of 0.25 eV. Those runs had no spin. It passed by those of the host's hops that the potential, corrected by the case's DFT results, put about 0.3 eV or more under their route's top. Hops in which atoms pass from site to site in a ring round the cell were left out. Each relaxed hop was traced from end to end, in steps that move no atom by more than about 1 Å, so a short one may have no points but its ends and its top. No frequencies were calculated. Each energy is a single point on 19 k-points, with a search for lower electronic states, extrapolated from a smearing of 0.15 eV. There the program solves a few k-points and interpolates to the rest, and the search's trials take a coarser mesh. The other methods are such single points on r²SCAN's deciding structures, on 19 k-points, scaled to their own volume of Al: PBEsol (300 eV, lengths × 1.0048) and RPBE (300 eV, lengths × 1.0177). Lengths, charges and moments are r²SCAN's. A route is a chain of hops that carries Mg on without end, at least partly along the named direction, and its migration barrier is its highest point over that defect's lowest form. A guest and its vacancy or extra atom travel together, within about half the cell's width, so routes on which they part are left out. Each activation energy counts from the lowest state in its own cell, so where the boundary binds the mover it can have a higher one than the crystal and still carry more. An activation energy adds the cost of forming that defect from the lowest state of Mg in the same cell, with the host's atoms taken from or given to the perfect crystal.", "known_errors": "In random cases without a gap, a second search, twice as hard and on another potential, changed the easiest direction's value by 0.03 eV on average (2% of the mean value), and by over 0.1 eV in 4 of 32, and the other direction's by 0.02 eV on average (1% of the mean value), and by over 0.1 eV in 3 of 32. In tests, mostly of metals' grain boundaries, a new search in a cell of about twice the area changed the easiest direction's value by 0.15 eV on average (8% of the mean value), and by over 0.1 eV in 7 of 12, and the other direction's by 0.13 eV on average (6% of the mean value), and by over 0.1 eV in 3 of 11. One ordered boundary or interface at 0 K isn't a real one, which is more disordered and has many routes.", "lab_check": "This sort missed its lab check, of activation energies in metals. Differences between guests in one metal were off by 0.41 eV, or 148% of their measured size. Differences between metals' self-diffusion were off by 0.50 eV, or 54% of their measured size. Most guests' measurements are of the triple product, which includes segregation, and were compared with the route's top over the guest in the perfect crystal. The median of three of our higher-energy boundaries stood for a polycrystal. Each was taken in its easiest direction, though a real polycrystal needs the harder ones too.", "clean_boundary": {"method": "r²SCAN", "crystal": "fcc", "sigma": 5, "disorientation_deg": 36.87, "energy_J_m2": 0.631, "excess_volume_A": 0.43, "work_of_separation_J_m2": 1.7, "roomiest_hole_radius_A": 2.3, "roomiest_hole_radius_in_the_bulk_A": 2.0, "repeat_in_coincidence_cells": 1, "found_by": "A search of 11,416 trials on interatomic potentials, ranked by the learned PET-MAD, varied the grains' slide, the boundary's number of atoms and its repeat, at the crystal's composition. r²SCAN relaxed the lowest candidates, and this is the lowest of those that ended soundly, or the simplest that ties with it."}, "in_the_perfect_crystal": [{"defect": "Mg on a site", "searched": {"PET-MAD": {"starts": 5, "forms": 1}, "r²SCAN": {"forms": 1}}, "forms": [{"form": "A", "Mg": {"neighbours_A": {"Al": [2.85, 2.85, 2.85, 2.85, 2.85, 2.86, 2.86, 2.86, 2.86, 2.86, 2.86, 2.86]}, "next_atom_beyond_those_A": 3.99, "Voronoi_volume_A3": 16.5, "from_the_nearest_Al_site_A": 0.0}, "over_the_lowest_form_eV": {"r²SCAN": 0.0}}], "lowest_form_over_the_lowest_state_of_Mg_here_eV": {"r²SCAN": 0.0, "PBEsol": 0.0, "RPBE": 0.0}}, {"defect": "Mg in place of Al, with one Al vacancy", "searched": {"PET-MAD": {"starts": 20, "forms": 7, "paths": 21}, "r²SCAN": {"forms": 7, "paths": 2, "further_tops_looked_at": 7}}, "forms": [{"form": "A", "Mg": {"neighbours_A": {"Al": [2.85, 2.85, 2.85, 2.85, 2.86, 2.86, 2.86, 2.86, 2.86, 2.86, 2.87, 2.89]}, "next_atom_beyond_those_A": 3.98, "Voronoi_volume_A3": 16.5, "from_the_nearest_Al_site_A": 0.02}, "emptiest_Al_site_before_it_was_emptied": {"neighbours_A": {"Al": [2.82, 2.82, 2.82, 2.82, 2.82, 2.82, 2.82, 2.82, 2.82, 2.82, 2.82, 2.82]}, "next_atom_beyond_those_A": 3.99, "Voronoi_volume_A3": 15.9}, "nearest_atom_to_that_site_now_A": 2.74, "Mg_to_that_A": 5.63, "over_the_lowest_form_eV": {"r²SCAN": 0.0}}, {"form": "B", "Mg": {"neighbours_A": {"Al": [2.85, 2.85, 2.85, 2.85, 2.85, 2.86, 2.86, 2.86, 2.86, 2.86, 2.86, 2.86]}, "next_atom_beyond_those_A": 3.98, "Voronoi_volume_A3": 16.5, "from_the_nearest_Al_site_A": 0.01}, "emptiest_Al_site_before_it_was_emptied": {"neighbours_A": {"Al": [2.82, 2.82, 2.82, 2.82, 2.82, 2.82, 2.82, 2.82, 2.82, 2.82, 2.82, 2.82]}, "next_atom_beyond_those_A": 3.99, "Voronoi_volume_A3": 15.9}, "nearest_atom_to_that_site_now_A": 2.78, "Mg_to_that_A": 3.99, "over_the_lowest_form_eV": {"r²SCAN": 0.01}}, {"form": "C", "Mg": {"neighbours_A": {"Al": [2.81, 2.81, 2.82, 2.82, 2.84, 2.85, 2.9, 2.9, 2.9, 2.91, 2.94]}, "next_atom_beyond_those_A": 3.84, "Voronoi_volume_A3": 18.0, "from_the_nearest_Al_site_A": 0.12}, "emptiest_Al_site_before_it_was_emptied": {"neighbours_A": {"Al": [2.82, 2.82, 2.82, 2.82, 2.82, 2.82, 2.82, 2.82, 2.82, 2.82, 2.82, 2.82]}, "next_atom_beyond_those_A": 3.99, "Voronoi_volume_A3": 15.9}, "nearest_atom_to_that_site_now_A": 2.7, "Mg_to_that_A": 2.7, "over_the_lowest_form_eV": {"r²SCAN": 0.02}}, {"form": "D", "Mg": {"neighbours_A": {"Al": [2.85, 2.85, 2.85, 2.86, 2.86, 2.86, 2.86, 2.86, 2.86, 2.86, 2.86, 2.86]}, "next_atom_beyond_those_A": 3.99, "Voronoi_volume_A3": 16.5, "from_the_nearest_Al_site_A": 0.0}, "emptiest_Al_site_before_it_was_emptied": {"neighbours_A": {"Al": [2.82, 2.82, 2.82, 2.82, 2.82, 2.82, 2.82, 2.82, 2.82, 2.82, 2.82, 2.82]}, "next_atom_beyond_those_A": 3.99, "Voronoi_volume_A3": 15.9}, "nearest_atom_to_that_site_now_A": 2.78, "Mg_to_that_A": 6.31, "over_the_lowest_form_eV": {"r²SCAN": 0.04}}], "lowest_form_over_the_lowest_state_of_Mg_here_eV": {"r²SCAN": 0.72, "PBEsol": 0.75, "RPBE": 0.63}, "main_hops": [{"hop": 1, "between_forms": ["C", "C"], "atoms_that_move_A": [["Mg", 2.58]], "Mg_at_the_top": {"neighbours_A": {"Al": [2.65, 2.66, 2.66, 2.66, 3.09, 3.09, 3.09, 3.09]}, "next_atom_beyond_those_A": 3.68, "Voronoi_volume_A3": 20.6}, "top_over_its_two_ends_eV": {"r²SCAN": [0.61, 0.61]}, "top_over_the_lowest_form_eV": {"r²SCAN": 0.63}}, {"hop": 2, "between_forms": ["C", "B"], "atoms_that_move_A": [["Al", 2.71]], "Al_at_the_top": {"neighbours_A": {"Al": [2.58, 2.58, 2.6, 2.6, 3.02, 3.05, 3.1], "Mg": [3.04]}, "next_atom_beyond_those_A": 3.67, "Voronoi_volume_A3": 20.0}, "top_over_its_two_ends_eV": {"r²SCAN": [0.7, 0.71]}, "top_over_the_lowest_form_eV": {"r²SCAN": 0.72}}], "lowest_route_in_any_direction": {"hops_in_a_repeat": 7, "repeat_A": 2.83, "highest_hop": 2, "migration_barrier_eV": {"r²SCAN": 0.72, "PBEsol": 0.58, "RPBE": 0.55}}}, {"defect": "Mg as an interstitial, or on a site beside an interstitial Al atom", "not_calculated": "The learned potential put this defect's forms, and any routes that it found, over 1 eV above another's."}], "at_the_boundary": [{"defect": "Mg on a site", "searched": {"PET-MAD": {"starts": 24, "forms": 8}, "r²SCAN": {"forms": 1}}, "forms": [{"form": "A", "Mg": {"height_A": 0.0, "neighbours_A": {"Al": [2.94, 2.94, 3.01, 3.02, 3.02, 3.02, 3.16, 3.17, 3.18, 3.19, 3.19, 3.2, 3.24, 3.24]}, "next_atom_beyond_those_A": 3.98, "Voronoi_volume_A3": 20.6, "from_the_nearest_Al_site_A": 0.02}, "over_the_lowest_form_eV": {"r²SCAN": 0.0}}], "lowest_form_over_the_lowest_state_of_Mg_here_eV": {"r²SCAN": 0.0, "PBEsol": 0.0, "RPBE": 0.0}}, {"defect": "Mg in place of Al, with one Al vacancy", "searched": {"PET-MAD": {"starts": 175, "forms": 168, "paths": 579}, "r²SCAN": {"forms": 25, "paths": 20, "further_tops_looked_at": 16}}, "forms": [{"form": "A", "Mg": {"height_A": 0.0, "neighbours_A": {"Al": [2.94, 2.95, 3.0, 3.01, 3.03, 3.03, 3.14, 3.16, 3.18, 3.19, 3.19, 3.2, 3.26, 3.26]}, "next_atom_beyond_those_A": 3.99, "Voronoi_volume_A3": 20.6, "from_the_nearest_Al_site_A": 0.01}, "emptiest_Al_site_before_it_was_emptied": {"height_A": 0.0, "neighbours_A": {"Al": [2.87, 2.87, 2.97, 2.97, 2.97, 2.97, 3.15, 3.15, 3.18, 3.18, 3.18, 3.18, 3.25, 3.25]}, "next_atom_beyond_those_A": 3.99, "Voronoi_volume_A3": 19.9}, "nearest_atom_to_that_site_now_A": 2.79, "Mg_to_that_A": 3.99, "over_the_lowest_form_eV": {"r²SCAN": 0.0}}, {"form": "B", "Mg": {"height_A": 0.0, "neighbours_A": {"Al": [2.95, 2.95, 3.01, 3.01, 3.02, 3.02, 3.15, 3.16, 3.17, 3.17, 3.17, 3.19, 3.23, 3.25]}, "next_atom_beyond_those_A": 3.96, "Voronoi_volume_A3": 20.5, "from_the_nearest_Al_site_A": 0.02}, "emptiest_Al_site_before_it_was_emptied": {"height_A": 1.29, "neighbours_A": {"Al": [2.57, 2.71, 2.73, 2.73, 2.77, 2.79, 2.83, 2.83, 2.97, 2.97]}, "next_atom_beyond_those_A": 3.87, "Voronoi_volume_A3": 16.9}, "nearest_atom_to_that_site_now_A": 2.28, "Mg_to_that_A": 5.11, "over_the_lowest_form_eV": {"r²SCAN": 0.02}}, {"form": "C", "Mg": {"height_A": 0.03, "neighbours_A": {"Al": [2.95, 2.95, 2.96, 3.0, 3.02, 3.1, 3.16, 3.16, 3.18, 3.19, 3.2, 3.2, 3.21]}, "next_atom_beyond_those_A": 3.96, "Voronoi_volume_A3": 21.3, "from_the_nearest_Al_site_A": 0.05}, "emptiest_Al_site_before_it_was_emptied": {"height_A": 1.29, "neighbours_A": {"Al": [2.57, 2.71, 2.73, 2.73, 2.77, 2.79, 2.83, 2.83, 2.97, 2.97]}, "next_atom_beyond_those_A": 3.87, "Voronoi_volume_A3": 16.9}, "nearest_atom_to_that_site_now_A": 2.36, "Mg_to_that_A": 2.94, "over_the_lowest_form_eV": {"r²SCAN": 0.05}}, {"form": "D", "Mg": {"height_A": 1.48, "neighbours_A": {"Al": [2.76, 2.81, 2.83, 2.88, 2.91, 2.94, 3.09, 3.1, 3.13, 3.21, 3.25, 3.46]}, "next_atom_beyond_those_A": 3.72, "Voronoi_volume_A3": 20.0, "from_the_nearest_Al_site_A": 0.43}, "emptiest_Al_site_before_it_was_emptied": {"height_A": 1.29, "neighbours_A": {"Al": [2.57, 2.71, 2.73, 2.73, 2.77, 2.79, 2.83, 2.83, 2.97, 2.97]}, "next_atom_beyond_those_A": 3.87, "Voronoi_volume_A3": 16.9}, "nearest_atom_to_that_site_now_A": 2.23, "Mg_to_that_A": 2.52, "over_the_lowest_form_eV": {"r²SCAN": 0.43}}, {"form": "E", "Mg": {"height_A": 2.28, "neighbours_A": {"Al": [2.73, 2.8, 2.84, 2.84, 2.87, 2.89, 2.99, 2.99, 3.0, 3.13, 3.28]}, "next_atom_beyond_those_A": 3.71, "Voronoi_volume_A3": 19.5, "from_the_nearest_Al_site_A": 0.21}, "emptiest_Al_site_before_it_was_emptied": {"height_A": 1.79, "neighbours_A": {"Al": [2.74, 2.74, 2.8, 2.81, 2.81, 2.83, 2.83, 2.85, 2.85, 2.85, 3.15]}, "next_atom_beyond_those_A": 3.59, "Voronoi_volume_A3": 17.2}, "nearest_atom_to_that_site_now_A": 2.61, "Mg_to_that_A": 2.61, "over_the_lowest_form_eV": {"r²SCAN": 0.6}}, {"form": "F", "Mg": {"height_A": 1.73, "neighbours_A": {"Al": [2.76, 2.82, 2.85, 2.86, 2.89, 2.9, 3.0, 3.01, 3.01, 3.1]}, "next_atom_beyond_those_A": 3.49, "Voronoi_volume_A3": 20.1, "from_the_nearest_Al_site_A": 0.19}, "emptiest_Al_site_before_it_was_emptied": {"height_A": 2.37, "neighbours_A": {"Al": [2.71, 2.73, 2.81, 2.81, 2.81, 2.81, 2.85, 2.85, 2.86, 2.87, 3.18, 3.18]}, "next_atom_beyond_those_A": 3.99, "Voronoi_volume_A3": 16.6}, "nearest_atom_to_that_site_now_A": 2.48, "Mg_to_that_A": 2.65, "over_the_lowest_form_eV": {"r²SCAN": 0.62}}, {"form": "G", "Mg": {"height_A": 2.9, "neighbours_A": {"Al": [2.78, 2.78, 2.86, 2.86, 2.88, 2.88, 2.93, 2.93, 2.95, 2.96, 3.17]}, "next_atom_beyond_those_A": 3.93, "Voronoi_volume_A3": 19.1, "from_the_nearest_Al_site_A": 0.16}, "emptiest_Al_site_before_it_was_emptied": {"height_A": 1.79, "neighbours_A": {"Al": [2.74, 2.74, 2.8, 2.81, 2.81, 2.83, 2.83, 2.85, 2.85, 2.85, 3.15]}, "next_atom_beyond_those_A": 3.59, "Voronoi_volume_A3": 17.2}, "nearest_atom_to_that_site_now_A": 2.63, "Mg_to_that_A": 2.72, "over_the_lowest_form_eV": {"r²SCAN": 0.67}}, {"form": "H", "Mg": {"height_A": 1.66, "neighbours_A": {"Al": [2.81, 2.82, 2.84, 2.84, 2.91, 2.92, 2.95, 2.95, 2.98, 3.24, 3.42]}, "next_atom_beyond_those_A": 3.86, "Voronoi_volume_A3": 19.9, "from_the_nearest_Al_site_A": 0.25}, "emptiest_Al_site_before_it_was_emptied": {"height_A": 3.03, "neighbours_A": {"Al": [2.73, 2.73, 2.8, 2.81, 2.81, 2.84, 2.84, 2.85, 2.85, 2.86, 2.86, 3.25]}, "next_atom_beyond_those_A": 3.95, "Voronoi_volume_A3": 16.3}, "nearest_atom_to_that_site_now_A": 2.72, "Mg_to_that_A": 2.72, "over_the_lowest_form_eV": {"r²SCAN": 0.72}}], "lowest_form_over_the_lowest_state_of_Mg_here_eV": {"r²SCAN": 0.56, "PBEsol": 0.61, "RPBE": 0.54}, "main_hops": [{"hop": 1, "between_forms": ["one that isn't listed", "one that isn't listed"], "atoms_that_move_A": [["Al", 2.43]], "Al_at_the_top": {"height_A": 1.09, "neighbours_A": {"Al": [2.65, 2.67, 2.72, 2.73, 2.78]}, "next_atom_beyond_those_A": 3.25, "Voronoi_volume_A3": 20.2}, "top_over_the_lowest_form_eV": {"r²SCAN": 0.83}}, {"hop": 2, "between_forms": ["one that isn't listed", "one that isn't listed"], "atoms_that_move_A": [["Al", 2.91]], "Al_at_the_top": {"height_A": 0.05, "neighbours_A": {"Al": [2.6, 2.64, 2.77, 2.79, 2.79, 2.84], "Mg": [2.87]}, "next_atom_beyond_those_A": 3.55, "Voronoi_volume_A3": 21.4}, "top_over_the_lowest_form_eV": {"r²SCAN": 0.84}}, {"hop": 3, "between_forms": ["one that isn't listed", "E"], "atoms_that_move_A": [["Al", 2.75]], "Al_at_the_top": {"height_A": 1.17, "neighbours_A": {"Al": [2.61, 2.66, 2.68, 2.79, 2.87, 2.92, 3.17, 3.29]}, "next_atom_beyond_those_A": 3.43, "Voronoi_volume_A3": 20.4}, "top_over_the_lowest_form_eV": {"r²SCAN": 0.85}}, {"hop": 4, "between_forms": ["F", "E"], "atoms_that_move_A": [["Mg", 2.45]], "Mg_at_the_top": {"height_A": 1.94, "neighbours_A": {"Al": [2.67, 2.71, 2.86, 2.87, 2.92, 2.97, 3.14, 3.28, 3.33, 3.34]}, "next_atom_beyond_those_A": 3.7, "Voronoi_volume_A3": 21.5}, "top_over_its_two_ends_eV": {"r²SCAN": [0.24, 0.26]}, "top_over_the_lowest_form_eV": {"r²SCAN": 0.86}}, {"hop": 5, "between_forms": ["one that isn't listed", "one that isn't listed"], "atoms_that_move_A": [["Al", 2.55]], "Al_at_the_top": {"height_A": 0.64, "neighbours_A": {"Al": [2.66, 2.68, 2.69, 2.79, 2.86, 2.92, 3.06, 3.23]}, "next_atom_beyond_those_A": 3.57, "Voronoi_volume_A3": 20.6}, "top_over_the_lowest_form_eV": {"r²SCAN": 0.98}}, {"hop": 6, "between_forms": ["G", "H"], "atoms_that_move_A": [["Mg", 2.59]], "Mg_at_the_top": {"height_A": 1.89, "neighbours_A": {"Al": [2.83, 2.83, 2.92, 2.92, 3.04, 3.15, 3.16, 3.39, 3.42]}, "next_atom_beyond_those_A": 3.6, "Voronoi_volume_A3": 23.2}, "top_over_its_two_ends_eV": {"r²SCAN": [0.32, 0.27]}, "top_over_the_lowest_form_eV": {"r²SCAN": 0.99}}, {"hop": 7, "between_forms": ["one that isn't listed", "one that isn't listed"], "atoms_that_move_A": [["Al", 2.66]], "Al_at_the_top": {"height_A": 1.97, "neighbours_A": {"Al": [2.61, 2.64, 2.74, 2.78, 2.86, 2.86, 2.9]}, "next_atom_beyond_those_A": 3.35, "Voronoi_volume_A3": 20.4}, "top_over_the_lowest_form_eV": {"r²SCAN": 1.03}}, {"hop": 8, "between_forms": ["D", "H"], "atoms_that_move_A": [["Al", 2.78]], "Al_at_the_top": {"height_A": 1.91, "neighbours_A": {"Al": [2.56, 2.75, 2.77, 2.82, 3.06, 3.22, 3.26], "Mg": [2.73]}, "next_atom_beyond_those_A": 3.47, "Voronoi_volume_A3": 20.7}, "top_over_its_two_ends_eV": {"r²SCAN": [0.6, 0.31]}, "top_over_the_lowest_form_eV": {"r²SCAN": 1.04}}], "lowest_route_along_[001]": {"hops_in_a_repeat": 14, "repeat_A": {"[001]": 3.99, "[1-30]": 0.0}, "highest_hop": 4, "migration_barrier_eV": {"r²SCAN": 0.86, "PBEsol": 0.75, "RPBE": 0.7}}, "lowest_route_along_[1-30]": {"hops_in_a_repeat": 15, "repeat_A": {"[001]": 0.0, "[1-30]": 6.32}, "highest_hop": 8, "migration_barrier_eV": {"r²SCAN": 1.04, "PBEsol": 0.92, "RPBE": 0.85}}}, {"defect": "Mg as an interstitial, or on a site beside an interstitial Al atom", "searched": {"PET-MAD": {"starts": 136, "forms": 67, "paths": 736}, "r²SCAN": {"forms": 12, "paths": 9, "further_tops_looked_at": 7}}, "forms": [{"form": "A", "Mg": {"height_A": 0.0, "neighbours_A": {"Al": [2.97, 2.97, 3.01, 3.01, 3.03, 3.04, 3.14, 3.21, 3.21, 3.22, 3.23, 3.23, 3.23, 3.23]}, "next_atom_beyond_those_A": 3.94, "Voronoi_volume_A3": 20.9, "from_the_nearest_Al_site_A": 0.03}, "Al_atom_farthest_off_a_site": {"height_A": 0.1, "neighbours_A": {"Al": [2.56, 2.59, 2.61, 2.64, 2.64, 2.65, 2.65, 2.83, 2.84, 2.98, 3.25]}, "next_atom_beyond_those_A": 4.18, "Voronoi_volume_A3": 14.6, "from_the_nearest_Al_site_A": 2.16}, "Mg_to_that_A": 4.19, "host_atoms_well_off_their_sites": 1, "over_the_lowest_form_eV": {"r²SCAN": 0.0}}, {"form": "B", "Mg": {"height_A": 0.01, "neighbours_A": {"Al": [2.9, 2.94, 2.95, 2.95, 3.01, 3.02, 3.12, 3.15, 3.16, 3.16, 3.2, 3.21, 3.31, 3.36]}, "next_atom_beyond_those_A": 3.94, "Voronoi_volume_A3": 20.3, "from_the_nearest_Al_site_A": 0.07}, "Al_atom_farthest_off_a_site": {"height_A": 0.07, "neighbours_A": {"Al": [2.57, 2.59, 2.6, 2.61, 2.62, 2.62, 2.63, 2.74, 2.88, 3.04, 3.23]}, "next_atom_beyond_those_A": 4.15, "Voronoi_volume_A3": 14.4, "from_the_nearest_Al_site_A": 2.18}, "Mg_to_that_A": 4.66, "host_atoms_well_off_their_sites": 1, "over_the_lowest_form_eV": {"r²SCAN": 0.08}}, {"form": "C", "Mg": {"height_A": 2.33, "neighbours_A": {"Al": [2.73, 2.77, 2.81, 2.82, 2.83, 2.88, 2.9, 2.93, 2.95, 2.97, 3.18, 3.21]}, "next_atom_beyond_those_A": 3.9, "Voronoi_volume_A3": 17.4, "from_the_nearest_Al_site_A": 0.07}, "Al_atom_farthest_off_a_site": {"height_A": 0.1, "neighbours_A": {"Al": [2.55, 2.58, 2.62, 2.63, 2.63, 2.63, 2.64, 2.82, 2.85, 2.99, 3.28]}, "next_atom_beyond_those_A": 4.17, "Voronoi_volume_A3": 14.6, "from_the_nearest_Al_site_A": 2.14}, "Mg_to_that_A": 4.64, "host_atoms_well_off_their_sites": 1, "over_the_lowest_form_eV": {"r²SCAN": 0.57}}, {"form": "D", "Mg": {"height_A": 1.22, "neighbours_A": {"Al": [2.71, 2.72, 2.74, 2.77, 2.83, 2.93, 2.94, 2.95, 2.95, 3.13, 3.21]}, "next_atom_beyond_those_A": 3.56, "Voronoi_volume_A3": 18.0, "from_the_nearest_Al_site_A": 0.33}, "Al_atom_farthest_off_a_site": {"height_A": 0.15, "neighbours_A": {"Al": [2.57, 2.61, 2.61, 2.62, 2.62, 2.64, 2.83, 2.88, 2.98, 3.36], "Mg": [2.74]}, "next_atom_beyond_those_A": 4.14, "Voronoi_volume_A3": 14.9, "from_the_nearest_Al_site_A": 2.17}, "Mg_to_that_A": 2.74, "host_atoms_well_off_their_sites": 1, "over_the_lowest_form_eV": {"r²SCAN": 0.67}}, {"form": "E", "Mg": {"height_A": 1.2, "neighbours_A": {"Al": [2.69, 2.69, 2.72, 2.75, 2.8, 2.92, 2.92, 2.96, 3.0, 3.4, 3.42, 3.46]}, "next_atom_beyond_those_A": 3.93, "Voronoi_volume_A3": 18.2, "from_the_nearest_Al_site_A": 0.43}, "Al_atom_farthest_off_a_site": {"height_A": 0.1, "neighbours_A": {"Al": [2.55, 2.59, 2.61, 2.63, 2.64, 2.65, 2.82, 2.84, 3.01, 3.33], "Mg": [2.72]}, "next_atom_beyond_those_A": 4.16, "Voronoi_volume_A3": 14.7, "from_the_nearest_Al_site_A": 2.21}, "Mg_to_that_A": 2.72, "host_atoms_well_off_their_sites": 1, "over_the_lowest_form_eV": {"r²SCAN": 0.69}}, {"form": "F", "Mg": {"height_A": 1.87, "neighbours_A": {"Al": [2.68, 2.71, 2.75, 2.79, 2.81, 2.91, 2.94, 2.99, 2.99, 3.12, 3.43]}, "next_atom_beyond_those_A": 3.82, "Voronoi_volume_A3": 18.2, "from_the_nearest_Al_site_A": 1.45}, "Al_atom_farthest_off_a_site": {"height_A": 0.59, "neighbours_A": {"Al": [2.66, 2.7, 2.78, 2.79, 2.82, 2.83, 2.84, 2.86, 2.93], "Mg": [2.79]}, "next_atom_beyond_those_A": 3.54, "Voronoi_volume_A3": 17.2, "from_the_nearest_Al_site_A": 1.62}, "Mg_to_that_A": 2.79, "host_atoms_well_off_their_sites": 3, "over_the_lowest_form_eV": {"r²SCAN": 0.95}}], "lowest_form_over_the_lowest_state_of_Mg_here_eV": {"r²SCAN": 0.47, "PBEsol": 0.37, "RPBE": 0.36}, "main_hops": [{"hop": 1, "between_forms": ["E", "E"], "atoms_that_move_A": [["Mg", 3.2], ["Al", 2.54], ["Al", 2.54]], "Mg_at_the_top": {"height_A": 0.49, "neighbours_A": {"Al": [2.63, 2.64, 2.75, 2.79, 2.8, 2.83, 2.84, 2.92, 3.0, 3.03]}, "next_atom_beyond_those_A": 3.57, "Voronoi_volume_A3": 17.2}, "top_over_its_two_ends_eV": {"r²SCAN": [0.29, 0.29]}, "top_over_the_lowest_form_eV": {"r²SCAN": 0.98}}, {"hop": 2, "between_forms": ["D", "E"], "atoms_that_move_A": [["Al", 2.45], ["Al", 2.4], ["Al", 0.92]], "Al_at_the_top": {"height_A": 0.74, "neighbours_A": {"Al": [2.58, 2.6, 2.62, 2.77, 2.82, 2.83, 2.95, 3.2, 3.24], "Mg": [2.65]}, "next_atom_beyond_those_A": 3.56, "Voronoi_volume_A3": 16.9}, "top_over_its_two_ends_eV": {"r²SCAN": [0.36, 0.34]}, "top_over_the_lowest_form_eV": {"r²SCAN": 1.03}}, {"hop": 3, "between_forms": ["one that isn't listed", "one that isn't listed"], "atoms_that_move_A": [["Al", 3.13], ["Mg", 2.27], ["Al", 2.16]], "Mg_at_the_top": {"height_A": 0.59, "neighbours_A": {"Al": [2.69, 2.71, 2.71, 2.79, 2.79, 2.85, 2.85, 2.86, 2.87, 2.89]}, "next_atom_beyond_those_A": 3.64, "Voronoi_volume_A3": 16.8}, "top_over_the_lowest_form_eV": {"r²SCAN": 1.12}}, {"hop": 4, "between_forms": ["one that isn't listed", "E"], "atoms_that_move_A": [["Al", 2.44], ["Al", 2.17], ["Al", 1.98], ["Mg", 1.78], ["Al", 1.24], ["Al", 0.86]], "Mg_at_the_top": {"height_A": 1.27, "neighbours_A": {"Al": [2.69, 2.74, 2.77, 2.85, 2.89, 2.95, 2.97, 3.03, 3.11, 3.27, 3.35]}, "next_atom_beyond_those_A": 3.61, "Voronoi_volume_A3": 19.2}, "top_over_the_lowest_form_eV": {"r²SCAN": 1.17}}, {"hop": 5, "between_forms": ["F", "C"], "atoms_that_move_A": [["Al", 1.63], ["Mg", 1.61], ["Al", 1.38], ["Al", 0.8]], "Mg_at_the_top": {"height_A": 2.19, "neighbours_A": {"Al": [2.68, 2.72, 2.72, 2.73, 2.82, 2.89, 2.9, 3.11, 3.14, 3.19, 3.35]}, "next_atom_beyond_those_A": 3.53, "Voronoi_volume_A3": 18.0}, "top_over_its_two_ends_eV": {"r²SCAN": [0.22, 0.6]}, "top_over_the_lowest_form_eV": {"r²SCAN": 1.17}}, {"hop": 6, "between_forms": ["one that isn't listed", "F"], "atoms_that_move_A": [["Al", 1.64], ["Al", 1.52], ["Mg", 1.36], ["Al", 1.08], ["Al", 0.98], ["Al", 0.81]], "Mg_at_the_top": {"height_A": 1.77, "neighbours_A": {"Al": [2.71, 2.74, 2.75, 2.76, 2.8, 2.81, 2.84, 2.93, 3.08, 3.25, 3.39]}, "next_atom_beyond_those_A": 3.63, "Voronoi_volume_A3": 17.9}, "top_over_the_lowest_form_eV": {"r²SCAN": 1.19}}], "lowest_route_along_[001]": {"hops_in_a_repeat": 3, "repeat_A": {"[001]": 3.99, "[1-30]": 0.0}, "highest_hop": 2, "migration_barrier_eV": {"r²SCAN": 1.03, "PBEsol": 0.88, "RPBE": 0.86}}, "lowest_route_along_[1-30]": {"hops_in_a_repeat": 9, "repeat_A": {"[001]": 4.0, "[1-30]": 6.32}, "highest_hop": 6, "migration_barrier_eV": {"r²SCAN": 1.19, "PBEsol": 1.01, "RPBE": 0.96}}}], "result": {"in the perfect crystal": {"carried_in_r²SCAN_by": "Mg in place of Al, with one Al vacancy", "activation_energy_eV": {"r²SCAN": 1.44, "PBEsol": 1.33, "RPBE": 1.18}}, "along [001]": {"carried_in_r²SCAN_by": "Mg in place of Al, with one Al vacancy", "activation_energy_eV": {"r²SCAN": 1.43, "PBEsol": 1.25, "RPBE": 1.22}}, "along [1-30]": {"carried_in_r²SCAN_by": "Mg in place of Al, with one Al vacancy", "activation_energy_eV": {"r²SCAN": 1.6, "PBEsol": 1.38, "RPBE": 1.32}}, "segregation_energy_eV_negative_if_bound": {"r²SCAN": -0.6, "PBEsol": -0.49, "RPBE": -0.49}, "easiest_top_over_the_lowest_state_in_the_perfect_crystal_eV": {"r²SCAN": 0.83, "PBEsol": 0.76, "RPBE": 0.73}, "easiest_direction_less_the_perfect_crystal_eV": {"r²SCAN": -0.02, "PBEsol": -0.08, "RPBE": 0.04}, "agreement": "In PBEsol the activation energy is lower along the boundary. In r²SCAN and RPBE the difference is within 0.05 eV of zero. They span 0.12 eV, or 150% of the largest.", "with_the_segregation_energy_counted": {"about": "That difference plus the segregation energy is the change in the activation energy of the flux of Mg, while it's dilute and in equilibrium with the perfect crystal. A strongly bound one soon fills its sites, and then gains less.", "easiest_direction_less_the_perfect_crystal_eV": {"r²SCAN": -0.62, "PBEsol": -0.56, "RPBE": -0.45}, "agreement": "The methods agree on the sign. In r²SCAN, PBEsol and RPBE that flux has a lower activation energy along the boundary. They span 0.17 eV, or 27% of the largest."}, "log10_rates": {"about": "The common logarithm of (kT/h) exp(−E/kT), per second, with that activation energy as E. The prefactor is assumed, and entropies and correlation are left out, so it may be off by a few powers of ten.", "at_100_C": {"easiest direction": {"r²SCAN": -6.4, "PBEsol": -4.0, "RPBE": -3.6, "spread": 2.8}, "perfect crystal": {"r²SCAN": -6.6, "PBEsol": -5.1, "RPBE": -3.0, "spread": 3.6}}, "at_400_C": {"easiest direction": {"r²SCAN": 2.4, "PBEsol": 3.8, "RPBE": 4.0, "spread": 1.6}, "perfect crystal": {"r²SCAN": 2.4, "PBEsol": 3.2, "RPBE": 4.3, "spread": 1.9}}}}, "structures": {"of": "Mg in place of Al, with one Al vacancy, at the boundary, relaxed in r²SCAN", "cell_A": [[7.9893, 6.3161, 0.0], [-7.9893, 6.3161, 0.0], [0.0, 0.0, 28.652]], "boundary_at_z_A": 14.33, "symbols": "Al Al Al Al Al Al Al Al Al Al Al Al Al Al Al Al Al Al Al Al Al Al Al Al Al Al Al Al Al Al Al Al Al Al Al Al Al Al Al Al Al Al Al Al Al Al Al Al Al Al Al Al Al Al Al Al Al Al Al Al Al Al Al Al Al Al Al Al Al Al Al Al Al Al Al Al Al Al Al Al Al Al Al Al Al Al Al Al Al Al Al Al Al Al Al Al Al Al Al Al Al Al Al Al Al Al Al Al Al Al Al Al Al Al Al Al Al Al Al Al Al Al Al Al Al Al Al Al Al Al Al Al Al Al Al Al Al Al Al Al Al Al Al Al Al Al Al Al Al Al Al Al Al Al Al Al Al Al Al Al Al Al Al Al Al Al Al Al Al Al Al Al Al Al Mg", "lowest_form_A": [[-1.0, 7.19, 0.0], [-3.0, 9.24, 0.0], [-3.0, 11.72, 1.29], [-1.0, 9.78, 1.79], [-1.0, 9.78, 26.86], [-3.0, 11.72, 27.37], [3.0, 0.87, 0.0], [1.0, 2.93, 0.0], [1.0, 5.41, 1.29], [3.0, 3.46, 1.79], [3.0, 3.46, 26.86], [1.0, 5.41, 27.37], [3.0, 7.19, 0.0], [1.0, 9.24, 0.0], [1.0, 11.72, 1.29], [3.0, 9.78, 1.79], [3.0, 9.78, 26.86], [1.0, 11.72, 27.37], [6.99, 7.19, 0.0], [4.99, 9.24, 0.0], [4.99, 11.72, 1.29], [6.99, 9.78, 1.79], [6.99, 9.78, 26.86], [4.99, 11.72, 27.37], [-3.0, 7.89, 2.38], [-1.0, 12.34, 3.04], [-2.99, 10.41, 3.72], [-1.0, 8.53, 4.29], [-3.0, 6.64, 4.94], [-1.0, 11.06, 5.57], [-2.99, 9.16, 6.21], [-0.99, 7.26, 6.83], [-2.99, 11.68, 7.48], [-0.99, 9.79, 8.1], [-2.99, 7.89, 8.73], [-0.99, 12.3, 9.37], [-2.98, 10.42, 10.03], [-1.0, 8.54, 10.59], [-2.99, 6.6, 11.26], [-0.98, 11.06, 11.95], [-2.98, 9.15, 12.54], [-1.01, 7.2, 13.02], [-0.93, 9.65, 14.32], [-1.0, 7.21, 15.63], [-2.98, 9.17, 16.11], [-0.98, 11.07, 16.7], [-2.99, 6.61, 17.39], [-1.0, 8.54, 18.06], [-2.99, 10.43, 18.62], [-1.0, 12.31, 19.28], [-2.99, 7.89, 19.92], [-0.99, 9.79, 20.55], [-2.99, 11.68, 21.17], [-1.0, 7.26, 21.82], [-2.99, 9.16, 22.44], [-1.0, 11.06, 23.08], [-2.99, 6.64, 23.71], [-1.0, 8.53, 24.36], [-2.99, 10.41, 24.93], [-1.0, 12.34, 25.62], [-3.0, 7.89, 26.28], [1.0, 1.57, 2.38], [3.0, 6.03, 3.04], [1.0, 4.1, 3.72], [3.0, 2.21, 4.3], [1.0, 0.32, 4.94], [3.0, 4.74, 5.57], [1.0, 2.84, 6.21], [3.0, 0.95, 6.83], [1.0, 5.37, 7.47], [3.01, 3.47, 8.1], [1.0, 1.57, 8.74], [3.01, 5.99, 9.37], [1.01, 4.1, 10.0], [3.01, 2.22, 10.58], [1.02, 0.29, 11.26], [3.0, 4.75, 11.93], [1.01, 2.85, 12.47], [3.0, 0.89, 13.03], [2.93, 3.36, 14.33], [3.01, 0.9, 15.62], [1.0, 2.86, 16.18], [3.01, 4.75, 16.72], [1.01, 0.29, 17.39], [3.01, 2.22, 18.06], [1.01, 4.11, 18.65], [3.0, 6.0, 19.29], [1.0, 1.57, 19.92], [3.0, 3.48, 20.55], [1.01, 5.37, 21.18], [3.0, 0.95, 21.82], [1.0, 2.85, 22.44], [3.0, 4.75, 23.08], [1.0, 0.32, 23.71], [3.0, 2.21, 24.36], [1.0, 4.1, 24.93], [3.0, 6.03, 25.62], [1.0, 1.57, 26.28], [1.0, 7.89, 2.38], [3.0, 12.34, 3.04], [1.0, 10.41, 3.72], [3.0, 8.53, 4.29], [1.0, 6.64, 4.94], [3.0, 11.06, 5.57], [1.0, 9.16, 6.21], [3.0, 7.26, 6.83], [1.0, 11.69, 7.48], [3.0, 9.79, 8.1], [1.0, 7.88, 8.74], [3.01, 12.3, 9.36], [1.01, 10.42, 10.01], [3.02, 8.54, 10.58], [1.0, 6.6, 11.26], [3.01, 11.06, 11.93], [1.01, 9.15, 12.5], [2.98, 7.25, 13.02], [1.0, 11.76, 14.39], [2.98, 9.73, 14.32], [2.98, 7.25, 15.63], [1.01, 9.16, 16.16], [3.01, 11.06, 16.72], [1.0, 6.6, 17.39], [3.01, 8.54, 18.07], [1.01, 10.42, 18.64], [3.0, 12.3, 19.29], [1.01, 7.89, 19.91], [3.0, 9.79, 20.55], [1.0, 11.69, 21.18], [3.0, 7.26, 21.82], [1.0, 9.16, 22.44], [3.0, 11.06, 23.08], [1.0, 6.64, 23.71], [3.0, 8.53, 24.36], [1.0, 10.41, 24.93], [3.0, 12.34, 25.62], [1.0, 7.89, 26.28], [5.0, 7.89, 2.38], [6.99, 12.34, 3.04], [5.0, 10.41, 3.72], [6.99, 8.53, 4.3], [5.0, 6.64, 4.94], [7.0, 11.06, 5.57], [5.0, 9.16, 6.21], [7.0, 7.26, 6.83], [5.0, 11.68, 7.48], [7.0, 9.79, 8.1], [5.0, 7.88, 8.74], [6.99, 12.31, 9.35], [5.0, 10.42, 10.02], [6.99, 8.53, 10.58], [5.01, 6.61, 11.29], [6.99, 11.05, 11.91], [5.0, 9.16, 12.55], [7.05, 7.25, 13.03], [5.03, 11.75, 14.35], [7.06, 9.74, 14.32], [7.03, 7.26, 15.63], [5.0, 9.18, 16.1], [6.99, 11.06, 16.73], [5.01, 6.62, 17.37], [6.98, 8.54, 18.07], [5.0, 10.42, 18.63], [6.99, 12.31, 19.3], [5.0, 7.89, 19.92], [6.99, 9.79, 20.55], [5.0, 11.68, 21.17], [6.99, 7.26, 21.82], [5.0, 9.16, 22.44], [6.99, 11.06, 23.08], [5.0, 6.64, 23.71], [6.99, 8.53, 24.36], [5.0, 10.41, 24.93], [6.99, 12.34, 25.62], [4.99, 7.89, 26.28], [-3.0, 11.76, 14.33]], "top_of_the_easiest_route_A": [[-1.0, 7.19, 0.0], [-3.0, 9.24, 0.0], [-3.0, 11.72, 1.29], [-1.0, 9.78, 1.79], [-1.0, 9.78, 26.86], [-3.0, 11.72, 27.37], [3.0, 0.87, 0.0], [1.0, 2.93, 0.0], [1.0, 5.41, 1.29], [3.0, 3.46, 1.79], [3.0, 3.46, 26.86], [1.0, 5.41, 27.37], [3.0, 7.19, 0.0], [1.0, 9.24, 0.0], [1.0, 11.72, 1.29], [3.0, 9.78, 1.79], [3.0, 9.78, 26.86], [1.0, 11.72, 27.37], [6.99, 7.19, 0.0], [4.99, 9.24, 0.0], [4.99, 11.72, 1.29], [6.99, 9.78, 1.79], [6.99, 9.78, 26.86], [4.99, 11.72, 27.37], [-3.0, 7.88, 2.37], [-1.01, 12.34, 3.03], [-3.01, 10.41, 3.71], [-1.02, 8.52, 4.29], [-3.02, 6.63, 4.94], [-1.02, 11.05, 5.55], [-3.02, 9.15, 6.19], [-1.02, 7.25, 6.82], [-3.03, 11.69, 7.43], [-1.02, 9.79, 8.06], [-3.04, 7.86, 8.69], [-1.03, 12.28, 9.4], [-3.09, 10.4, 9.84], [-1.06, 8.54, 10.54], [-3.01, 6.63, 11.24], [-1.09, 7.33, 13.02], [-2.88, 11.76, 14.82], [-0.76, 9.71, 14.54], [-0.91, 7.21, 15.61], [-2.9, 9.16, 16.18], [-0.9, 11.08, 16.84], [-2.92, 6.6, 17.37], [-0.94, 8.52, 18.09], [-2.94, 10.42, 18.67], [-0.93, 12.32, 19.31], [-2.94, 7.88, 19.92], [-0.94, 9.79, 20.57], [-2.95, 11.69, 21.19], [-0.96, 7.26, 21.82], [-2.96, 9.16, 22.45], [-0.97, 11.06, 23.09], [-2.97, 6.64, 23.71], [-0.98, 8.52, 24.36], [-2.98, 10.41, 24.94], [-0.99, 12.34, 25.62], [-2.99, 7.88, 26.28], [0.99, 1.57, 2.37], [2.98, 6.02, 3.03], [0.98, 4.09, 3.72], [2.98, 2.2, 4.29], [0.98, 0.31, 4.94], [2.97, 4.74, 5.56], [0.96, 2.82, 6.21], [2.97, 0.93, 6.83], [0.96, 5.35, 7.46], [2.93, 3.44, 8.06], [0.98, 1.55, 8.76], [2.93, 6.0, 9.32], [0.96, 4.09, 10.02], [2.99, 2.21, 10.6], [0.95, 0.24, 11.34], [2.95, 4.74, 11.86], [1.03, 2.82, 12.56], [3.06, 0.93, 13.0], [1.03, 5.4, 14.33], [3.19, 3.44, 14.25], [3.11, 0.96, 15.59], [1.1, 2.87, 16.06], [3.06, 4.73, 16.73], [1.1, 0.31, 17.38], [3.06, 2.22, 18.06], [1.06, 4.09, 18.63], [3.06, 5.99, 19.29], [1.05, 1.57, 19.92], [3.04, 3.47, 20.56], [1.04, 5.37, 21.18], [3.04, 0.95, 21.82], [1.03, 2.84, 22.45], [3.02, 4.74, 23.08], [1.03, 0.32, 23.72], [3.02, 2.21, 24.36], [1.02, 4.09, 24.94], [3.01, 6.03, 25.62], [1.01, 1.57, 26.28], [0.99, 7.89, 2.38], [2.99, 12.34, 3.03], [0.99, 10.41, 3.72], [2.98, 8.53, 4.29], [0.98, 6.63, 4.94], [2.98, 11.05, 5.57], [0.98, 9.15, 6.2], [2.97, 7.26, 6.82], [0.97, 11.68, 7.48], [2.96, 9.78, 8.11], [0.96, 7.89, 8.72], [2.96, 12.29, 9.37], [0.94, 10.43, 10.02], [2.96, 8.54, 10.59], [0.94, 6.62, 11.29], [2.99, 11.05, 11.95], [0.93, 9.22, 12.48], [2.95, 7.22, 13.03], [1.13, 11.84, 14.33], [2.98, 9.69, 14.33], [3.04, 7.22, 15.62], [1.11, 9.14, 16.27], [3.07, 11.08, 16.7], [1.06, 6.58, 17.39], [3.08, 8.53, 18.09], [1.08, 10.43, 18.68], [3.06, 12.31, 19.28], [1.06, 7.88, 19.93], [3.05, 9.79, 20.57], [1.05, 11.69, 21.2], [3.04, 7.26, 21.83], [1.04, 9.16, 22.45], [3.03, 11.06, 23.09], [1.03, 6.64, 23.71], [3.02, 8.52, 24.36], [1.02, 10.41, 24.94], [3.01, 12.34, 25.62], [1.01, 7.89, 26.28], [4.99, 7.89, 2.37], [6.98, 12.34, 3.04], [4.98, 10.41, 3.72], [6.97, 8.52, 4.29], [4.98, 6.64, 4.93], [6.97, 11.05, 5.57], [4.97, 9.15, 6.21], [6.97, 7.24, 6.85], [4.97, 11.66, 7.47], [6.97, 9.77, 8.11], [4.97, 7.89, 8.73], [6.97, 12.29, 9.35], [4.98, 10.42, 10.04], [6.98, 8.51, 10.65], [4.92, 6.61, 11.2], [6.98, 11.07, 11.98], [4.98, 9.13, 12.53], [6.87, 6.98, 13.04], [5.04, 11.73, 14.33], [7.01, 9.62, 14.3], [7.12, 7.23, 15.63], [5.04, 9.16, 16.12], [7.06, 11.03, 16.68], [5.07, 6.63, 17.42], [7.06, 8.54, 18.05], [5.06, 10.42, 18.63], [7.05, 12.3, 19.29], [5.06, 7.89, 19.94], [7.04, 9.78, 20.55], [5.04, 11.68, 21.18], [7.04, 7.27, 21.84], [5.03, 9.16, 22.45], [7.02, 11.06, 23.08], [5.02, 6.64, 23.72], [7.02, 8.53, 24.36], [5.01, 10.41, 24.94], [7.0, 12.34, 25.62], [5.0, 7.89, 26.28], [-2.19, 10.42, 12.39]]}, "run_times": ["search for forms and paths on the learned potential PET-MAD, 20 runs (107 to 177 atoms): 2 to 4,137 s each on 8 vCPUs (AMD EPYC, Intel Xeon).", "search for forms and paths on the learned potential PET-MAD, 2 runs (175 to 177 atoms): 2,836 to 5,469 s each on 16 vCPUs (AMD EPYC, Intel Xeon).", "r²SCAN relaxations of forms, paths and saddles in the DFT code, 61 runs (107 to 177 atoms): 61 to 1,662 s each on 8 vCPUs (AMD EPYC, Intel Xeon).", "r²SCAN single point, with a search for lower electronic states, in the DFT code, 13 runs (107 to 176 atoms): 13 to 27 s each on one H100.", "PBEsol stresses of the perfect crystal, for its lattice, in the DFT code (1 atoms): 4 s on 16 vCPUs (AMD EPYC).", "PBEsol single point, with a search for lower electronic states, in the DFT code, 16 runs (107 to 177 atoms): 11 to 29 s each on one H100.", "RPBE stresses of the perfect crystal, for its lattice, in the DFT code (1 atoms): 4 s on 16 vCPUs (AMD EPYC).", "RPBE single point, with a search for lower electronic states, in the DFT code, 16 runs (107 to 177 atoms): 11 to 21 s each on one H100.", "r²SCAN single point, with a search for lower electronic states, in the DFT code, 23 runs (108 to 177 atoms): 56 to 262 s each on 16 vCPUs (AMD EPYC, AMD EPYC 9755, Intel Xeon, Intel Xeon 6975P-C).", "r²SCAN single point, with a search for lower electronic states, in the DFT code (176 atoms): 13 s on one H200.", "PBEsol single point, with a search for lower electronic states, in the DFT code (176 atoms): 12 s on one H200.", "RPBE single point, with a search for lower electronic states, in the DFT code (176 atoms): 12 s on one H200.", "r²SCAN single point, with a search for lower electronic states, in the DFT code (108 atoms): 95 s on 8 vCPUs (AMD EPYC).", "PBEsol single point, with a search for lower electronic states, in the DFT code (108 atoms): 39 s on 8 vCPUs (AMD EPYC).", "RPBE single point, with a search for lower electronic states, in the DFT code (108 atoms): 50 s on 8 vCPUs (AMD EPYC)."]}